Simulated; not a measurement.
{"material": "amorphous As₃₉Si₈Se₃₅S₁₈", "family": "chalcogenide glasses", "design": {"Ge": 0, "As": 39, "Sb": 0, "Si": 8, "Ga": 0, "chalcogens": {"Se": 66, "S": 34}}, "nominal_atomic_percent": {"As": 39, "Si": 8, "Se": 34.98, "S": 18.02}, "method": "One small cell of this glass, which a learned potential quenched from the melt. r²SCAN-D3 in the DFT code relaxed the atoms without spin, in a cell whose volume the potential had set, and HSE06 was run on the result. A gap lies between a cell's highest filled and lowest empty levels at Γ. The gap without tail states leaves about four orbitals per hundred atoms out of each band. The formation energy is from the elements' crystals, with no correction. The quench is many orders of magnitude faster than any real melt's, and the glass has no hydrogen or pores, so a deposited film may be denser or lighter. This composition may crystallise or unmix when it is really melted. In tests r²SCAN-D3 lowered the potential's resting cells by 20 to 75 meV/atom, so the potential's structures are approximate.", "check_against_measurements": "None of these values has been checked against measurements.", "atoms_in_the_cell": {"As": 30, "S": 14, "Se": 27, "Si": 6}, "shows_crystalline_order": false, "formation_energy_ev_per_atom": -0.134, "r2scan_gap_ev": 1.073, "r2scan_gap_without_tail_states_ev": 1.863, "hse06_gap_ev": 1.506, "hse06_gap_without_tail_states_ev": 2.372, "relaxation": {"converged": true, "steps": 10, "energy_change_ev": -1.404, "largest_force_left_ev_per_angstrom": 0.044}, "structure_from_the_learned_potential": {"cubic_cell_side_angstrom": 13.184, "positions_angstrom": {"As": [[9.262, 12.768, 8.577], [10.028, 2.847, 4.368], [3.314, 4.124, 5.762], [7.027, 6.549, 4.597], [11.795, 9.745, 7.649], [3.112, 2.917, 3.556], [1.06, 6.338, 12.877], [6.827, 12.256, 8.48], [0.522, 11.532, 1.253], [5.738, 3.793, 6.016], [5.82, 5.951, 7.671], [9.12, 7.676, 1.913], [5.696, 10.345, 2.44], [11.646, 12.976, 11.51], [11.042, 1.394, 2.522], [3.421, 0.178, 0.746], [11.948, 8.198, 10.915], [5.135, 2.163, 7.782], [11.951, 6.048, 0.682], [1.322, 0.146, 8.613], [0.193, 5.013, 4.721], [8.171, 3.27, 1.94], [9.023, 11.416, 2.143], [1.727, 10.613, 12.419], [12.233, 4.204, 10.229], [11.001, 5.129, 3.872], [1.095, 3.779, 12.96], [10.436, 6.553, 11.946], [10.426, 6.27, 6.051], [0.915, 9.182, 8.447]], "S": [[5.497, 7.072, 12.384], [12.648, 4.591, 8.012], [7.248, 11.503, 3.574], [3.986, 4.602, 2.27], [6.357, 2.036, 2.584], [1.362, 7.295, 7.225], [0.582, 6.782, 10.714], [2.525, 9.904, 5.223], [12.019, 3.822, 0.159], [3.143, 11.946, 8.259], [3.239, 12.244, 11.983], [2.985, 2.24, 6.983], [4.493, 9.465, 10.425], [10.04, 9.506, 2.827]], "Se": [[13.172, 11.806, 10.027], [9.327, 1.483, 0.825], [9.091, 8.354, 12.783], [10.601, 2.442, 9.701], [9.057, 4.565, 7.104], [4.115, 2.172, 12.751], [0.771, 3.322, 3.148], [1.053, 0.673, 0.991], [10.801, 7.866, 8.806], [6.713, 7.901, 2.535], [10.452, 12.593, 3.715], [0.344, 12.528, 6.518], [7.262, 7.342, 9.196], [8.714, 7.901, 5.639], [6.968, 4.374, 0.154], [12.083, 9.065, 5.323], [8.412, 10.796, 7.461], [6.404, 10.573, 0.16], [11.427, 1.817, 6.061], [3.022, 9.162, 0.698], [11.616, 11.346, 0.104], [5.19, 7.437, 5.895], [3.964, 5.999, 9.205], [1.068, 2.973, 10.692], [9.561, 11.94, 10.815], [6.2, 0.388, 6.553], [1.3, 6.92, 3.626]], "Si": [[5.278, 3.255, 1.198], [4.846, 9.102, 12.504], [1.065, 8.317, 5.409], [5.304, 7.483, 10.296], [1.819, 10.875, 7.004], [10.941, 3.375, 7.651]]}}, "structure_relaxed_by_dft": {"cubic_cell_side_angstrom": 13.184, "positions_angstrom": {"As": [[9.261, 12.745, 8.477], [10.042, 2.82, 4.347], [3.267, 4.29, 5.952], [7.015, 6.352, 4.383], [11.881, 9.741, 7.717], [3.225, 3.142, 3.741], [0.975, 6.522, 12.824], [6.835, 12.327, 8.33], [0.531, 11.678, 1.191], [5.687, 4.0, 6.167], [6.112, 6.071, 7.565], [9.156, 7.647, 1.795], [5.795, 10.091, 2.56], [11.569, 12.954, 11.402], [11.078, 1.335, 2.539], [3.425, 0.385, 0.731], [11.862, 8.074, 10.847], [5.183, 2.18, 7.756], [11.825, 6.199, 0.605], [1.01, 0.182, 8.402], [0.124, 5.012, 4.726], [8.173, 3.142, 2.037], [9.128, 11.398, 2.115], [1.862, 10.786, 12.427], [12.249, 4.179, 10.284], [10.977, 5.061, 3.77], [1.09, 3.965, 13.15], [10.317, 6.404, 11.837], [10.453, 6.083, 6.01], [1.028, 9.186, 8.416]], "S": [[5.056, 6.897, 12.467], [12.746, 4.385, 8.076], [7.307, 11.35, 3.538], [4.039, 4.821, 2.382], [6.246, 2.097, 2.661], [1.461, 7.341, 7.184], [0.474, 6.595, 10.642], [2.456, 9.924, 5.091], [11.998, 3.934, 0.348], [2.965, 12.19, 8.077], [3.315, 12.425, 11.972], [3.025, 2.275, 6.983], [4.363, 9.428, 10.609], [10.122, 9.436, 2.736]], "Se": [[0.091, 11.815, 10.079], [9.354, 1.441, 0.847], [8.76, 8.088, 12.641], [10.68, 2.209, 9.681], [9.17, 4.395, 7.194], [4.182, 2.377, 12.794], [0.876, 3.25, 3.306], [1.034, 0.825, 0.955], [10.84, 7.789, 8.74], [6.736, 7.737, 2.361], [10.375, 12.543, 3.812], [0.124, 12.364, 6.373], [7.477, 7.765, 9.715], [8.644, 7.589, 5.621], [7.078, 4.497, 0.371], [12.051, 9.04, 5.405], [8.396, 10.841, 7.344], [6.314, 10.386, 0.238], [11.616, 1.877, 5.921], [2.951, 9.37, 0.95], [11.633, 11.352, 0.061], [5.132, 7.215, 5.565], [4.274, 6.018, 9.08], [1.128, 3.149, 10.901], [9.576, 11.807, 10.713], [6.332, 0.551, 6.426], [1.19, 6.898, 3.554]], "Si": [[5.28, 3.451, 1.325], [4.626, 8.972, 12.658], [1.034, 8.297, 5.352], [5.433, 7.512, 10.408], [1.764, 10.878, 6.878], [11.031, 3.179, 7.686]]}}, "run_times": ["a learned potential's quench at 0.5 K/ps in LAMMPS, 4 melts to a run, 4 runs (400 atoms): 7,067 to 7,832 s each on 4 vCPUs (AMD EPYC).", "a learned potential's quench of 6 small cells in LAMMPS (77 atoms): 290 s on 4 vCPUs (AMD EPYC).", "r²SCAN-D3 relaxation, 6 runs (77 to 81 atoms): 139 to 544 s each on 16 vCPUs (AMD EPYC).", "r²SCAN-D3 single point, 6 runs (77 to 81 atoms): 9 to 17 s each on 16 vCPUs (AMD EPYC).", "HSE06 single point, 6 runs (77 to 81 atoms): 27 to 56 s each on 16 vCPUs (AMD EPYC)."]}